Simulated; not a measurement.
{"material": "Pnnm RuP₂(010) on F-43m AlP(111)A", "family": "junctions of semiconductors and insulators", "design": {"substrate": "AlP", "film": "RuP2", "fit": 1}, "method": "One abrupt interface between two stoichiometric slabs in vacuum, at 0 K, with the film strained to the substrate. Indices are on the axes of each space group's standard setting. Each crystal was relaxed beforehand in r²SCAN+rVV10 in VASP. The learned potential PET-MAD ranked its faces and endings, and with D3 chose the arrangement, and but for magnetic metals and some other magnets set the film's thinning and inner displacements and each slab's far face, which DFT holds as they are. r²SCAN+rVV10 in our DFT code (PAW, 480 eV, dipole correction) relaxed up to 6 Å on each side of the interface, and the same atoms of each slab alone, for up to three pairs of endings. The values are those of the pair with the highest work of separation less the cost of its two cuts, which is the potential's less what the bare slabs gain in DFT. Band edges are those of the unstrained bulk crystals in HSE06, plus any spin–orbit shift from r²SCAN in VASP, lined up by the atoms' potentials in each slab's middle, and followed to the interface along any field there.", "check_against_measurements": {"summary": "The valence offsets were compared with published measurements on 103 pairs, whatever face was measured, and the conduction offsets on 40, many of them derived from measured gaps. They were 0.91 and 0.93 eV off (root mean square). Half of the valence offsets were within 0.38 eV, but 19 missed by over 1 eV, and the worst by 3.9 eV. Sorted afterwards, those with a face that is said to be made neutral by a partly filled plane, or with a warning of a field, did no better than predicting no change, and those with a gap of over 6 eV were about 1.2 eV off. The work and the dipole are unchecked. About a fifth of the library was added after this comparison: most of its magnets, ordered alloys and semimetals, every crystal of over 24 atoms, and those with Pr, Nd or a noble gas.", "properties": {"valence offset": {"bar": "missed, with a mean error in a change of 0.92 eV, against a bar of 0.35 and 1.76 for predicting no change", "least_change_taken_as_resolved": "0.95 eV"}, "conduction offset": {"bar": "missed, with a mean error in a change of 0.70 eV, against a bar of 0.35 and 1.42 for predicting no change", "least_change_taken_as_resolved": "0.95 eV"}}}, "known_limit": "Our DFT code often warns that a k-mesh, which is shifted off Γ, lacks the crystal's symmetry. For 107 bulk crystals with that warning, the HSE06 gaps were within 0.1 eV of VASP's. Its effect on the slabs is untested.", "warnings": ["Nothing tests how far the two crystals would react in time, or whether this interface could be grown. Other faces, endings or oxygen contents can give very different values."], "caution": "Some of these results are doubtful; see the notes after them.", "substrate": {"formula": "AlP", "space_group": "F-43m", "lattice_lengths_A": [5.464, 5.464, 5.464], "face": "(111)A", "cells_in_the_ending": 4, "outer_planes_before_relaxing": "P, Al₄ at 2.4 Å", "on_the_relaxed_bare_face": "each element's outermost atom lies at a depth of 0.0 Å for P and 1.5 Å for Al", "hse06_gap_eV": 2.27, "r2scan_rvv10_gap_without_spin_orbit_coupling_eV": 1.86, "spin_orbit_coupling_included": false, "bare_ionisation_energy_eV": 6.55, "bare_electron_affinity_eV": 4.28}, "film": {"formula": "RuP2", "space_group": "Pnnm", "lattice_lengths_A": [5.105, 5.891, 2.889], "face": "(010)", "cells_in_the_ending": 1, "outer_planes_before_relaxing": "P, Ru at 0.7 Å, P at 1.5 Å, P at 2.9 Å", "on_the_relaxed_bare_face": "each element's outermost atom lies at a depth of 0.0 Å for P and 0.9 Å for Ru", "note": "The lattice lengths are the unstrained crystal's, and the bare levels the strained film's.", "hse06_gap_eV": 1.05, "r2scan_rvv10_gap_without_spin_orbit_coupling_eV": 0.61, "spin_orbit_coupling_included": true, "bare_ionisation_energy_eV": 6.22, "bare_electron_affinity_eV": 5.17}, "fit": "7 cells of RuP₂(010) on 8 of AlP(111)A, with [10-2] along [10-1], in 103.4 Å² and 280 atoms; the film is strained by +1.1% and −0.9% in the plane and +0.2% along its normal", "values": {"valence_offset_eV": 0.16, "conduction_offset_eV": -1.06, "work_of_separation_J_per_m2": 1.61, "shortest_distance_across_A": 2.21, "interface_dipole_eV": -0.18, "alignment": "straddling (type I), with the lower conduction edge in RuP₂ and the higher valence edge in RuP₂"}, "standard_errors": {}, "definitions": {"valence_offset_eV": "The film's valence edge less the substrate's.", "conduction_offset_eV": "The film's conduction edge less the substrate's.", "work_of_separation_J_per_m2": "The energy to part the interface into two relaxed slabs, with the film still strained.", "shortest_distance_across_A": "The shortest distance between an atom of the substrate and one of the film.", "interface_dipole_eV": "How far joining raises the film's levels against the substrate's, from where a common vacuum level puts them."}, "search": ["the learned potential PET-MAD, with D3's dispersion, relaxed 32 placings of 2 pairs of endings, and has a work of separation of 1.88 J/m² for this one", "AlP(111)A is made neutral by a partly filled outer plane, and ends, before relaxing and in 4 cells of its face, in P, Al₄ at 2.4 Å", "RuP₂ ends, before relaxing and in one cell of its face, in P, Ru at 0.7 Å, P at 1.5 Å, P at 2.9 Å"], "other_endings": ["in the same DFT with AlP ending in Al₃, P₄ at 0.8 Å, which ranks 0.39 J/m² behind: valence offset +0.41 eV, conduction offset −0.81 eV, dipole +1.24 eV and work of separation 1.01 J/m², with a bare ionisation energy of 5.39 eV for AlP and P–P nearest across (its joined cell's furthest atom, of Al, moved 0.52 Å; less sure, for next to no gap in the joined cell)"], "bonding": "shortest distance across 2.21 Å (P–P, the film's atom first); contacts within 1.17 times their covalent radii and 0.7 Å of both atoms' shortest: P–P 1.9 per nm² at 2.21–2.24 Å, Ru–P 3.9 per nm² at 2.43–2.53 Å, P–Al 4.8 per nm² at 2.45–2.65 Å, Ru–Al 1.9 per nm² at 2.72–2.74 Å", "structure": {"cell_A": [[7.727, 0.0, 0.0], [0.0, 13.383, 0.0], [0.0, 0.0, 57.6]], "symbols": "P P P Al Al Al Al P P P P Al Al Al Al P P P P Al Al Al Al P P P P Al Al Al Al P P P P Al Al Al Al P P P P Al Al Al Al P P P P Al Al Al Al P P P P Al Al Al Al P P P P Al Al Al Al P P P P Al Al Al Al P P P P Al Al Al Al P P P P Al Al Al Al P P P P Al Al Al Al P P P P Al Al Al Al P P Ru P P Ru P P Ru P P Ru P P Ru P P Ru P P Ru P P Ru P P Ru P P Ru P P Ru P P Ru P P Ru P P Ru P P Ru P P Ru P P Ru P P Ru P P Ru P P Ru P P Ru P P Ru P P Ru P P Ru P P Ru P P Ru P P Ru P P Ru P P Ru P P Ru P P Ru P P Ru P P Ru P P Ru P P Ru P P Ru P P Ru P P Ru P P Ru P P Ru P P Ru P P Ru P P Ru P P Ru P P Ru P P Ru P P Ru P P Ru P P Ru P P Ru P P Ru P P Ru P P Ru P P Ru P P Ru P P Ru P", "substrate_atoms": 112, "positions_from_the_learned_potential_A": [[3.9, 2.26, 6.63], [5.79, 5.53, 6.63], [7.69, 2.26, 6.63], [4.26, 6.93, 7.62], [1.93, 2.89, 7.62], [7.33, 6.93, 7.63], [5.79, 3.35, 7.59], [5.8, 3.35, 9.97], [0.02, 6.68, 9.94], [1.93, 3.37, 9.94], [3.84, 6.68, 9.94], [1.93, 1.12, 10.74], [3.88, 4.46, 10.73], [5.8, 1.14, 10.73], [7.71, 4.46, 10.73], [0.0, 4.46, 13.1], [5.8, 1.12, 13.1], [3.86, 4.46, 13.1], [1.93, 1.12, 13.1], [3.86, 2.23, 13.89], [5.8, 5.58, 13.89], [0.0, 2.23, 13.89], [1.93, 5.58, 13.89], [1.93, 5.58, 16.26], [0.0, 2.23, 16.26], [5.8, 5.58, 16.26], [3.86, 2.23, 16.26], [5.8, 3.35, 17.05], [0.0, 6.69, 17.05], [1.93, 3.35, 17.05], [3.86, 6.69, 17.05], [3.86, 6.69, 19.41], [1.93, 3.35, 19.41], [0.0, 6.69, 19.41], [5.8, 3.35, 19.41], [0.0, 4.46, 20.2], [5.8, 1.12, 20.2], [3.86, 4.46, 20.2], [1.93, 1.12, 20.2], [1.91, 1.11, 22.59], [3.87, 4.48, 22.53], [5.78, 1.13, 22.58], [7.72, 4.39, 22.53], [1.89, 5.53, 23.29], [7.71, 2.2, 23.44], [5.84, 5.57, 23.25], [3.83, 2.27, 23.34], [3.77, 2.36, 25.7], [5.89, 5.56, 25.58], [7.69, 2.16, 25.83], [1.91, 5.41, 25.62], [0.12, 13.27, 26.69], [1.82, 3.28, 26.85], [0.1, 6.62, 26.47], [5.79, 3.39, 26.55], [4.98, 1.1, 28.09], [0.04, 8.95, 6.63], [1.93, 12.22, 6.63], [3.82, 8.95, 6.63], [0.4, 0.23, 7.62], [5.79, 9.58, 7.62], [3.46, 0.23, 7.63], [1.93, 10.04, 7.59], [1.93, 10.04, 9.97], [3.88, 13.37, 9.94], [5.79, 10.07, 9.94], [7.71, 13.37, 9.94], [5.79, 7.81, 10.74], [0.02, 11.15, 10.73], [1.93, 7.83, 10.73], [3.85, 11.15, 10.73], [3.86, 11.15, 13.1], [1.93, 7.81, 13.1], [0.0, 11.15, 13.1], [5.8, 7.81, 13.1], [0.0, 8.92, 13.89], [1.93, 12.27, 13.89], [3.86, 8.92, 13.89], [5.8, 12.27, 13.89], [5.8, 12.27, 16.26], [3.86, 8.92, 16.26], [1.93, 12.27, 16.26], [0.0, 8.92, 16.26], [1.93, 10.04, 17.05], [3.86, 13.38, 17.05], [5.8, 10.04, 17.05], [0.0, 13.38, 17.05], [0.0, 0.0, 19.41], [5.8, 10.04, 19.41], [3.86, 13.38, 19.41], [1.93, 10.04, 19.41], [3.86, 11.15, 20.2], [1.93, 7.81, 20.2], [0.0, 11.15, 20.2], [5.8, 7.81, 20.2], [5.82, 7.84, 22.59], [0.02, 11.13, 22.58], [1.89, 7.79, 22.59], [3.88, 11.18, 22.54], [5.83, 12.27, 23.33], [3.83, 8.95, 23.28], [1.94, 12.25, 23.37], [0.01, 8.94, 23.51], [0.04, 8.96, 26.0], [2.0, 12.21, 25.74], [3.77, 8.97, 25.61], [5.88, 12.23, 25.66], [3.86, 6.66, 25.9], [5.67, 10.02, 26.52], [3.95, 0.04, 26.27], [2.04, 10.11, 26.89], [3.85, 6.65, 28.16], [0.82, 3.49, 50.97], [6.33, 3.83, 50.18], [6.32, 6.07, 49.51], [6.85, 3.22, 48.08], [5.76, 6.72, 47.3], [5.77, 4.47, 46.59], [0.8, 3.52, 45.12], [6.31, 3.85, 44.37], [6.29, 6.09, 43.63], [6.85, 3.23, 42.16], [5.76, 6.72, 41.42], [5.77, 4.47, 40.67], [0.8, 3.52, 39.21], [6.31, 3.85, 38.47], [6.29, 6.09, 37.72], [6.85, 3.23, 36.26], [5.76, 6.72, 35.51], [5.77, 4.47, 34.77], [0.81, 3.51, 33.28], [6.31, 3.86, 32.56], [6.3, 6.1, 31.82], [6.92, 3.24, 30.33], [5.7, 6.7, 29.67], [5.82, 4.41, 28.85], [3.03, 5.4, 50.97], [0.81, 5.74, 50.18], [0.8, 7.98, 49.51], [1.33, 5.13, 48.08], [0.24, 8.63, 47.3], [0.25, 6.39, 46.59], [3.01, 5.43, 45.12], [0.79, 5.76, 44.37], [0.77, 8.01, 43.63], [1.33, 5.14, 42.16], [0.24, 8.63, 41.42], [0.25, 6.38, 40.67], [3.01, 5.43, 39.21], [0.79, 5.76, 38.47], [0.77, 8.01, 37.72], [1.33, 5.14, 36.26], [0.24, 8.63, 35.51], [0.25, 6.38, 34.77], [2.99, 5.41, 33.32], [0.78, 5.76, 32.54], [0.78, 8.01, 31.79], [1.3, 5.07, 30.25], [0.31, 8.56, 29.65], [0.17, 6.36, 28.86], [6.34, 1.58, 50.97], [4.12, 1.91, 50.18], [4.11, 4.16, 49.51], [4.65, 1.31, 48.08], [3.55, 4.8, 47.3], [3.56, 2.56, 46.59], [6.32, 1.6, 45.12], [4.1, 1.94, 44.37], [4.09, 4.18, 43.63], [4.64, 1.32, 42.16], [3.55, 4.81, 41.42], [3.56, 2.56, 40.67], [6.32, 1.6, 39.21], [4.1, 1.94, 38.47], [4.09, 4.18, 37.72], [4.64, 1.32, 36.26], [3.55, 4.81, 35.51], [3.56, 2.56, 34.77], [6.34, 1.62, 33.32], [4.1, 1.92, 32.65], [4.08, 4.17, 31.85], [4.69, 1.25, 30.62], [3.6, 4.8, 29.68], [3.66, 2.49, 29.18], [1.93, 11.14, 50.97], [7.43, 11.47, 50.18], [7.42, 0.34, 49.51], [0.23, 10.87, 48.08], [6.86, 0.98, 47.3], [6.87, 12.12, 46.59], [1.91, 11.16, 45.12], [7.41, 11.5, 44.37], [7.4, 0.36, 43.63], [0.22, 10.88, 42.16], [6.86, 0.98, 41.42], [6.87, 12.12, 40.67], [1.91, 11.16, 39.21], [7.41, 11.5, 38.47], [7.4, 0.36, 37.72], [0.22, 10.88, 36.26], [6.86, 0.98, 35.51], [6.87, 12.12, 34.77], [1.92, 11.15, 33.27], [7.42, 11.5, 32.54], [7.41, 0.38, 31.83], [0.33, 10.86, 30.3], [6.8, 0.98, 29.71], [6.93, 12.11, 28.86], [4.13, 13.05, 50.97], [1.92, 0.0, 50.18], [1.9, 2.25, 49.51], [2.44, 12.78, 48.08], [1.34, 2.89, 47.3], [1.35, 0.65, 46.59], [4.11, 13.07, 45.12], [1.89, 0.03, 44.37], [1.88, 2.27, 43.63], [2.43, 12.79, 42.16], [1.34, 2.89, 41.42], [1.35, 0.65, 40.67], [4.11, 13.07, 39.21], [1.89, 0.03, 38.47], [1.88, 2.27, 37.72], [2.43, 12.79, 36.26], [1.34, 2.89, 35.51], [1.35, 0.65, 34.77], [4.1, 13.05, 33.31], [1.89, 0.02, 32.54], [1.88, 2.25, 31.78], [2.39, 12.7, 30.24], [1.44, 2.81, 29.54], [1.27, 0.59, 28.81], [7.44, 9.23, 50.97], [5.23, 9.56, 50.18], [5.21, 11.81, 49.51], [5.75, 8.96, 48.08], [4.66, 12.45, 47.3], [4.66, 10.21, 46.59], [7.43, 9.25, 45.12], [5.2, 9.59, 44.37], [5.19, 11.83, 43.63], [5.74, 8.96, 42.16], [4.65, 12.45, 41.42], [4.66, 10.21, 40.67], [7.43, 9.25, 39.21], [5.2, 9.59, 38.47], [5.19, 11.83, 37.72], [5.74, 8.96, 36.26], [4.65, 12.45, 35.51], [4.66, 10.21, 34.77], [7.43, 9.26, 33.28], [5.21, 9.59, 32.54], [5.19, 11.83, 31.79], [5.82, 8.99, 30.31], [4.68, 12.53, 29.65], [4.84, 10.28, 28.81], [5.24, 7.32, 50.97], [3.02, 7.65, 50.18], [3.0, 9.89, 49.51], [3.54, 7.04, 48.08], [2.45, 10.54, 47.3], [2.46, 8.3, 46.59], [5.22, 7.34, 45.12], [3.0, 7.67, 44.37], [2.98, 9.92, 43.63], [3.54, 7.05, 42.16], [2.45, 10.54, 41.42], [2.46, 8.29, 40.67], [5.22, 7.34, 39.21], [3.0, 7.67, 38.47], [2.98, 9.92, 37.72], [3.54, 7.05, 36.26], [2.45, 10.54, 35.51], [2.46, 8.29, 34.77], [5.24, 7.36, 33.32], [3.0, 7.66, 32.64], [3.02, 9.91, 31.76], [3.58, 6.95, 30.62], [2.56, 10.39, 29.51], [2.54, 8.14, 29.12]], "relaxed_positions_A": [[3.9, 2.26, 6.63], [5.79, 5.53, 6.63], [7.69, 2.26, 6.63], [4.26, 6.93, 7.62], [1.93, 2.89, 7.62], [7.33, 6.93, 7.63], [5.79, 3.35, 7.59], [5.8, 3.35, 9.97], [0.02, 6.68, 9.94], [1.93, 3.37, 9.94], [3.84, 6.68, 9.94], [1.93, 1.12, 10.74], [3.88, 4.46, 10.73], [5.8, 1.14, 10.73], [7.71, 4.46, 10.73], [0.0, 4.46, 13.1], [5.8, 1.12, 13.1], [3.86, 4.46, 13.1], [1.93, 1.12, 13.1], [3.86, 2.23, 13.89], [5.8, 5.58, 13.89], [0.0, 2.23, 13.89], [1.93, 5.58, 13.89], [1.93, 5.58, 16.26], [0.0, 2.23, 16.26], [5.8, 5.58, 16.26], [3.86, 2.23, 16.26], [5.8, 3.35, 17.05], [0.0, 6.69, 17.05], [1.93, 3.35, 17.05], [3.86, 6.69, 17.05], [3.86, 6.69, 19.41], [1.93, 3.35, 19.41], [0.0, 6.69, 19.41], [5.8, 3.35, 19.41], [0.0, 4.46, 20.2], [5.8, 1.12, 20.2], [3.86, 4.46, 20.2], [1.93, 1.12, 20.2], [1.91, 1.11, 22.59], [3.87, 4.49, 22.54], [5.77, 1.13, 22.59], [7.72, 4.39, 22.53], [1.89, 5.53, 23.3], [7.71, 2.2, 23.44], [5.84, 5.58, 23.26], [3.83, 2.28, 23.36], [3.73, 2.41, 25.72], [5.89, 5.58, 25.59], [7.67, 2.17, 25.82], [1.88, 5.43, 25.64], [0.1, 13.31, 26.71], [1.75, 3.31, 26.89], [0.08, 6.66, 26.47], [5.78, 3.4, 26.55], [4.99, 1.07, 28.11], [0.04, 8.95, 6.63], [1.93, 12.22, 6.63], [3.82, 8.95, 6.63], [0.4, 0.23, 7.62], [5.79, 9.58, 7.62], [3.46, 0.23, 7.63], [1.93, 10.04, 7.59], [1.93, 10.04, 9.97], [3.88, 13.37, 9.94], [5.79, 10.07, 9.94], [7.71, 13.37, 9.94], [5.79, 7.81, 10.74], [0.02, 11.15, 10.73], [1.93, 7.83, 10.73], [3.85, 11.15, 10.73], [3.86, 11.15, 13.1], [1.93, 7.81, 13.1], [0.0, 11.15, 13.1], [5.8, 7.81, 13.1], [0.0, 8.92, 13.89], [1.93, 12.27, 13.89], [3.86, 8.92, 13.89], [5.8, 12.27, 13.89], [5.8, 12.27, 16.26], [3.86, 8.92, 16.26], [1.93, 12.27, 16.26], [0.0, 8.92, 16.26], [1.93, 10.04, 17.05], [3.86, 13.38, 17.05], [5.8, 10.04, 17.05], [0.0, 13.38, 17.05], [0.0, 0.0, 19.41], [5.8, 10.04, 19.41], [3.86, 13.38, 19.41], [1.93, 10.04, 19.41], [3.86, 11.15, 20.2], [1.93, 7.81, 20.2], [0.0, 11.15, 20.2], [5.8, 7.81, 20.2], [5.81, 7.85, 22.59], [0.02, 11.13, 22.59], [1.89, 7.81, 22.6], [3.87, 11.19, 22.54], [5.82, 12.27, 23.35], [3.83, 8.97, 23.3], [1.93, 12.26, 23.38], [-0.0, 8.95, 23.52], [0.03, 8.99, 26.01], [1.99, 12.25, 25.76], [3.75, 9.0, 25.63], [5.87, 12.24, 25.7], [3.84, 6.68, 25.89], [5.66, 10.02, 26.57], [3.94, 0.09, 26.23], [2.02, 10.15, 26.91], [3.9, 6.65, 28.14], [0.85, 3.47, 51.05], [6.36, 3.8, 50.26], [6.35, 6.05, 49.59], [6.89, 3.2, 48.17], [5.79, 6.69, 47.38], [5.8, 4.45, 46.67], [0.84, 3.49, 45.2], [6.34, 3.83, 44.45], [6.33, 6.07, 43.71], [6.88, 3.21, 42.25], [5.79, 6.7, 41.5], [5.8, 4.45, 40.75], [0.84, 3.49, 39.29], [6.34, 3.83, 38.55], [6.33, 6.07, 37.8], [6.88, 3.21, 36.34], [5.79, 6.7, 35.59], [5.8, 4.45, 34.85], [0.84, 3.49, 33.37], [6.35, 3.85, 32.63], [6.34, 6.08, 31.89], [6.93, 3.2, 30.4], [5.73, 6.67, 29.74], [5.81, 4.39, 28.91], [3.06, 5.38, 51.05], [0.84, 5.72, 50.26], [0.83, 7.96, 49.59], [1.37, 5.11, 48.17], [0.27, 8.61, 47.38], [0.28, 6.36, 46.67], [3.04, 5.41, 45.2], [0.82, 5.74, 44.45], [0.81, 7.98, 43.71], [1.36, 5.12, 42.25], [0.27, 8.61, 41.5], [0.28, 6.36, 40.75], [3.04, 5.41, 39.29], [0.82, 5.74, 38.55], [0.81, 7.98, 37.8], [1.36, 5.12, 36.34], [0.27, 8.61, 35.59], [0.28, 6.36, 34.85], [3.03, 5.4, 33.41], [0.82, 5.74, 32.62], [0.81, 7.99, 31.89], [1.34, 5.08, 30.33], [0.33, 8.57, 29.75], [0.2, 6.38, 28.91], [6.37, 1.56, 51.05], [4.16, 1.89, 50.26], [4.14, 4.14, 49.59], [4.68, 1.29, 48.17], [3.58, 4.78, 47.38], [3.59, 2.54, 46.67], [6.36, 1.58, 45.2], [4.13, 1.92, 44.45], [4.12, 4.16, 43.71], [4.67, 1.3, 42.25], [3.58, 4.78, 41.5], [3.59, 2.54, 40.75], [6.36, 1.58, 39.29], [4.13, 1.92, 38.55], [4.12, 4.16, 37.8], [4.67, 1.3, 36.34], [3.58, 4.78, 35.59], [3.59, 2.54, 34.85], [6.36, 1.6, 33.41], [4.13, 1.89, 32.73], [4.11, 4.14, 31.91], [4.69, 1.27, 30.67], [3.63, 4.83, 29.74], [3.68, 2.5, 29.21], [1.96, 11.12, 51.05], [7.47, 11.45, 50.26], [7.45, 0.31, 49.59], [0.26, 10.85, 48.17], [6.9, 0.96, 47.38], [6.9, 12.1, 46.67], [1.94, 11.14, 45.2], [7.44, 11.48, 44.45], [7.43, 0.34, 43.71], [0.26, 10.85, 42.25], [6.89, 0.96, 41.5], [6.9, 12.1, 40.75], [1.94, 11.14, 39.29], [7.44, 11.48, 38.55], [7.43, 0.34, 37.8], [0.26, 10.85, 36.34], [6.89, 0.96, 35.59], [6.9, 12.1, 34.85], [1.94, 11.13, 33.37], [7.44, 11.49, 32.61], [7.43, 0.36, 31.89], [0.33, 10.87, 30.38], [6.8, 0.94, 29.74], [6.93, 12.09, 28.89], [4.17, 13.03, 51.05], [1.95, -0.02, 50.26], [1.93, 2.23, 49.59], [2.47, 12.76, 48.17], [1.38, 2.87, 47.38], [1.38, 0.63, 46.67], [4.15, 13.05, 45.2], [1.93, 0.01, 44.45], [1.91, 2.25, 43.71], [2.46, 12.77, 42.25], [1.38, 2.87, 41.5], [1.39, 0.62, 40.75], [4.15, 13.05, 39.29], [1.93, 0.01, 38.55], [1.91, 2.25, 37.8], [2.46, 12.77, 36.34], [1.38, 2.87, 35.59], [1.39, 0.62, 34.85], [4.13, 13.04, 33.4], [1.93, -0.01, 32.63], [1.91, 2.24, 31.85], [2.42, 12.71, 30.35], [1.47, 2.85, 29.58], [1.3, 0.61, 28.88], [7.48, 9.21, 51.05], [5.26, 9.54, 50.26], [5.24, 11.79, 49.59], [5.78, 8.93, 48.17], [4.69, 12.43, 47.38], [4.7, 10.19, 46.67], [7.46, 9.23, 45.2], [5.24, 9.56, 44.45], [5.22, 11.81, 43.71], [5.78, 8.94, 42.25], [4.69, 12.43, 41.5], [4.7, 10.18, 40.75], [7.46, 9.23, 39.29], [5.24, 9.56, 38.55], [5.22, 11.81, 37.8], [5.78, 8.94, 36.34], [4.69, 12.43, 35.59], [4.7, 10.18, 34.85], [7.46, 9.26, 33.37], [5.24, 9.56, 32.63], [5.21, 11.81, 31.87], [5.82, 8.95, 30.43], [4.71, 12.52, 29.72], [4.82, 10.26, 28.91], [5.27, 7.3, 51.05], [3.05, 7.63, 50.26], [3.04, 9.87, 49.59], [3.57, 7.02, 48.17], [2.48, 10.52, 47.38], [2.49, 8.28, 46.67], [5.25, 7.32, 45.2], [3.03, 7.65, 44.45], [3.01, 9.9, 43.71], [3.57, 7.03, 42.25], [2.48, 10.52, 41.5], [2.49, 8.27, 40.75], [5.25, 7.32, 39.29], [3.03, 7.65, 38.55], [3.01, 9.9, 37.8], [3.57, 7.03, 36.34], [2.48, 10.52, 35.59], [2.49, 8.27, 34.85], [5.26, 7.33, 33.41], [3.04, 7.64, 32.71], [3.02, 9.89, 31.86], [3.6, 6.96, 30.68], [2.53, 10.36, 29.58], [2.6, 8.13, 29.16]], "largest_force_eV_per_A": 0.062}, "notes_on_the_results": {"warnings": ["Alone, the slab of AlP has states deep in its gap, as a face that isn't fully reconstructed does. Its bare levels, the dipole and the work may therefore be far from a real surface's, and so may the line-up where the crystals hardly bond.", "The joined cell has rearranged, moving an atom of P in AlP by 3.0 Å, and another search could end elsewhere.", "Alone, the slab of AlP has rearranged, moving an atom of P by 2.3 Å. Its bare levels are that slab's, and the work is measured against it."]}, "run_times": ["structure search with the learned potential PET-MAD and D3 (280 atoms): 641 s on 16 vCPUs (Intel Xeon).", "r²SCAN+rVV10 potentials and edges of a bulk crystal in our DFT code, 2 runs (2 to 6 atoms): 6 to 12 s each on 16 vCPUs (AMD EPYC).", "HSE06 band edges of a bulk crystal in our DFT code, 2 runs (2 to 6 atoms): 4 to 5 s each on 16 vCPUs (AMD EPYC).", "r²SCAN+rVV10 relaxation of a slab in our DFT code, 5 runs (112 to 280 atoms): 96 to 2,637 s each on 16 vCPUs (AMD EPYC, Intel Xeon).", "r²SCAN+rVV10 single point of a slab in our DFT code, 5 runs (112 to 280 atoms): 46 to 752 s each on 16 vCPUs (Intel Xeon)."]}